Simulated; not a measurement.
{"property": "nucleation of a metal on a surface: a small cluster, flat against heaped", "metal": "Al", "atoms": 2, "substrate": "Ag(111)", "series": ["Al clusters on Ag(111), by the number of atoms", "Clusters of 2 atoms on Ag(111), by the metal", "Clusters of 2 Al atoms, by the substrate"], "slab": "The slab was cut from the bulk crystal, and its lowest 32 atoms are held. Its cell has 64 atoms.", "method": "Plane-wave PAW DFT, with a dipole correction, a 3×3 k-mesh and 0.15 eV of Gaussian smearing, from which the energies are extrapolated to none. r²SCAN+rVV10 (cutoff 450 eV) chose the structures. RPBE (420 eV) and PBEsol (420 eV) relaxed those again wherever they give a value, with no wider search. Each of these has its own lattice constant. In the DFT code each final energy had a search for lower electronic states with collinear spins, which doesn't try every magnetic order. There is no spin–orbit, zero-point or thermal term, and no vibrations were calculated. The free atom is in each method's lowest state, which needn't be the real atom's.", "search": "The learned potentials PET-MAD-S v1.6.0 and PET-OMat-S v1.0.0 (with D3) relaxed 200 random, grown and altered starts, and any that split or came within 4.3 Å of its periodic image was dropped. r²SCAN+rVV10 at 450 eV on a 2×2 k-mesh shifted off Γ began to relax 6 of their low structures, and went on with 3, of which 2 had the full settings. A potential also chose some of the relaxations' steps, but every structure here ends on DFT's own forces (at most 0.06 eV/Å, or 0.08 in the other relaxed methods).", "definitions": "A cluster is heaped if an atom sits on top of others, or stands over 1.2 Å above one and clearly further from the slab, so an upright one counts. Any other is called flat, and can be tilted, puckered or even three-dimensional. Either may be a saddle. One under which a bond of the slab has parted counts apart, as reacted. Reactions, alloying and defects weren't searched for. But for their difference, the energies are of the lower of flat and heaped, and a positive binding is a gain.", "known_errors": "This method missed our own marks against measurements. In r²SCAN+rVV10, dimers' binding on metals had a median error of 47% (0.09 eV; always guessing the measured median gives 34%), too strong in 6 of 14, with the right sign in 10 of 11 changes over 0.1 eV. Lone atoms' binding, nearly all on metals, had a median error of 26% (0.53 eV; always guessing the measured median gives 15%), too strong in 21 of 26, with the right sign in 48 of 62 changes over 0.1 eV. Whether the flat cluster of six is the lower gave the observed wetting in 50 of 59 pairs, and wrongly said 'wets' in 9 and 'does not wet' in 0, while guessing that metals alone are wetted gets 50. No nitride, silica or passivated face was among these. A search of twice the effort from another seed, on 25 random pairs of this sort, ended over 0.1 eV lower for 8 of 129 structures and as much higher for 1 (by at most 1.2 eV, or 11% of that one's binding against free atoms). It found 6 forms that the first hadn't, and missed 3. With a denser mesh (and a metal one layer thicker) or a wider sheet, the binding per atom of 12 clusters of four against free atoms moved by at most 0.09 eV (2%). Heaped less flat moved by at most 0.11 eV (10% of its mean size), but for one case whose new search missed the lowest heap, by 2.0 eV.", "energies_eV": {"binding per atom, against lone adatoms": {"r²SCAN+rVV10": 0.33, "RPBE": 0.32, "PBEsol": 0.25}, "binding of the last atom, against a lone adatom": {"r²SCAN+rVV10": 0.66, "RPBE": 0.64, "PBEsol": 0.5}, "energy per atom over the bulk metal": {"r²SCAN+rVV10": 0.77, "RPBE": 0.81, "PBEsol": 0.66}, "binding per atom, against free atoms": {"r²SCAN+rVV10": 2.97, "RPBE": 2.35, "PBEsol": 3.15}}, "agreement_on_the_sign": {"binding per atom, against lone adatoms": "all 3 methods agree"}, "forms_not_found": {"heaped": "The potentials' search gave no heaped structure, so DFT tried none."}, "structures_in_r²SCAN+rVV10": {"surface_cell_ang": [[11.53, 0.0], [5.77, 9.99]], "flat": {"shape": "a line", "raised_atoms": 0, "distances_between_neighbours_ang": [2.64], "each_atom's_nearest_in_the_slab_ang": ["Ag 2.60, Ag 2.62, Ag 2.64", "Ag 2.60, Ag 2.62, Ag 2.64"], "heights_over_the_clean_slab's_highest_atom_but_H_ang": [1.97, 1.97], "largest_move_of_a_slab_atom_but_H_ang": 0.15, "bader_charge_e": 1.27, "atoms'_Hirshfeld_moments_muB": [0.0, 0.0], "moment_of_the_cell_muB": 0.0, "work_function_eV": 4.38, "binding_within_the_cluster_lifted_off_and_frozen_eV": 1.63, "binding_of_that_frozen_cluster_to_the_slab_eV": 4.31, "distance_to_its_periodic_image_ang": 8.9, "atoms_from_its_middle_ang": ["Al 1.32 0.00 0.00", "Al -1.32 0.00 0.00"], "nearest_slab_atoms_ang": ["Ag -1.44 1.71 -1.96", "Ag 1.43 1.70 -1.96", "Ag 2.91 -0.85 -1.90", "Ag -2.91 -0.84 -1.90", "Ag -0.01 -0.95 -2.09"]}}, "lone_adatom": {"binding_against_the_free_atom_eV": {"r²SCAN+rVV10": 2.64, "RPBE": 2.03, "PBEsol": 2.9}, "in_r²SCAN+rVV10": {"each_atom's_nearest_in_the_slab_ang": ["Ag 2.58, Ag 2.58, Ag 2.58"], "heights_over_the_clean_slab's_highest_atom_but_H_ang": [1.92], "largest_move_of_a_slab_atom_but_H_ang": 0.06, "bader_charge_e": 0.78, "atoms'_Hirshfeld_moments_muB": [0.0], "moment_of_the_cell_muB": 0.0, "work_function_eV": 4.35}}, "free_atom's_unpaired_electrons": {"r²SCAN+rVV10": 1.0, "RPBE": 1.0, "PBEsol": 1.0}, "bulk_metal_cohesive_energy_eV": {"r²SCAN+rVV10": 3.74, "RPBE": 3.16, "PBEsol": 3.81}, "clean_slab_in_r²SCAN+rVV10": {"work_function_eV": 4.53}, "run_times": ["search for a cluster's structures on the learned potential PET-MAD-S v1.6.0, 2 runs (65 to 66 atoms): 84 to 400 s each on 8 vCPUs (AMD EPYC, Intel Xeon).", "search for a cluster's structures on the learned potential PET-OMat-S v1.0.0, 2 runs (65 to 66 atoms): 87 to 220 s each on 8 vCPUs (AMD EPYC).", "r²SCAN+rVV10 points of a first look at a cluster (first steps chosen on PET-MAD-S v1.6.0, corrected to them), in the DFT code, 6 runs (65 to 66 atoms): 120 to 221 s each on 8 vCPUs (AMD EPYC 9755, Intel Xeon).", "r²SCAN+rVV10 points of a first look at a cluster (first steps chosen on PET-OMat-S v1.0.0, corrected to them), in the DFT code, 4 runs (65 to 66 atoms): 104 to 198 s each on 8 vCPUs (AMD EPYC 9755).", "r²SCAN+rVV10 points that relax a cluster, with the search for lower states (first steps chosen on PET-OMat-S v1.0.0, corrected to them), in the DFT code, 3 runs (65 to 66 atoms): 426 to 1,144 s each on 16 vCPUs (AMD EPYC, AMD EPYC 9755, Intel Xeon).", "RPBE points that relax a cluster, with the search for lower states (first steps chosen on PET-OMat-S v1.0.0, corrected to them), in the DFT code, 2 runs (65 to 66 atoms): 235 to 494 s each on 16 vCPUs (AMD EPYC, Intel Xeon).", "PBEsol points that relax a cluster, with the search for lower states (first steps chosen on PET-OMat-S v1.0.0, corrected to them), in the DFT code, 2 runs (65 to 66 atoms): 169 to 174 s each on 16 vCPUs (AMD EPYC).", "r²SCAN+rVV10 single points of a cluster lifted off its slab, with the search for lower states, in the DFT code (2 atoms): 106 s on 8 vCPUs (AMD EPYC).", "r²SCAN+rVV10 relaxation of a bulk metal in the DFT code, 2 runs (1 atoms): 7 to 8 s each on 8 vCPUs (AMD EPYC).", "r²SCAN+rVV10 relaxation of a clean slab (64 atoms): 332 s on 16 vCPUs (AMD EPYC).", "test of whether clusters break a slab's bonds, on the learned potential PET-MAD-S v1.6.0 (68 atoms): 145 s on 4 vCPUs (AMD EPYC).", "test of whether clusters break a slab's bonds, on the learned potential PET-OMat-S v1.0.0 (68 atoms): 83 s on 4 vCPUs (AMD EPYC).", "r²SCAN+rVV10 points that relax a cluster, with the search for lower states (first steps chosen on PET-MAD-S v1.6.0, corrected to them), in the DFT code (65 atoms): 527 s on 16 vCPUs (AMD EPYC).", "RPBE relaxation of a bulk metal in the DFT code, 2 runs (1 atoms): 6 to 8 s each on 8 vCPUs (AMD EPYC).", "RPBE relaxation of a clean slab, 2 runs (64 atoms): 20 to 197 s each on 16 vCPUs (AMD EPYC).", "PBEsol relaxation of a bulk metal in the DFT code, 2 runs (1 atoms): 5 to 8 s each on 8 vCPUs (AMD EPYC).", "PBEsol relaxation of a clean slab, 2 runs (64 atoms): 19 to 202 s each on 16 vCPUs (AMD EPYC).", "r²SCAN+rVV10 single point of a clean slab, with the search for lower states, in the DFT code (64 atoms): 331 s on 16 vCPUs (AMD EPYC).", "r²SCAN+rVV10 states of a free atom in the DFT code (1 atoms): 222 s on 8 vCPUs (AMD EPYC).", "RPBE single point of a clean slab, with the search for lower states, in the DFT code (64 atoms): 211 s on 16 vCPUs (AMD EPYC).", "RPBE states of a free atom in the DFT code (1 atoms): 41 s on 8 vCPUs (AMD EPYC).", "PBEsol single point of a clean slab, with the search for lower states, in the DFT code (64 atoms): 175 s on 16 vCPUs (AMD EPYC).", "PBEsol states of a free atom in the DFT code (1 atoms): 65 s on 8 vCPUs (AMD EPYC)."]}